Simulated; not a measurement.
{"series": "The 180° wall on (010), with the tetragonal pattern kept and the polar layers in register, moving so that each oxygen stays within its own tetrahedron of cations, in HfO₂, a bulk crystal strained across its polar axis, by −1% in both directions, with c relaxed, as in a film, with a defect at (0, 0, 0) of the non-polar parent's cell, in a supercell of 216 sites", "what_changes": "the defect", "about": "These values are gathered from the members' own records, and the series may have further members that aren't given here. A pair of members is compared in the methods that have both. The methods disagree on it if two put it in opposite orders, each by more than any stated margin, and it's otherwise too close to tell if one is within that margin. Signs are counted likewise. A percentage is null where the mean size is within the margin. Agreement between methods doesn't show that they're right.", "quantities": [{"quantity": "the defect's binding energy to the wall, in eV", "methods_and_checks": ["Plane-wave PAW DFT at 0 K in the DFT code. The structures are r²SCAN+rVV10's, and the other methods are single points on those, scaled to their own lattices. No measured binding energy was found. In cells of 1.5 to 2.25 times the area, those of 54 cases in wurtzites changed on average by 7% of their mean size (one more took another form), three in PbTiO₃ by 27% and nine in HfO₂ by 23%."], "members": [{"member": "Al in place of Hf, with a charge of −1", "note": "At 2 of its places the flat wall was no minimum, and all or part of it moved with no barrier. At its lowest place the wall is partway through a step. Holding it there costs more for a larger area, so the binding depends on the defects' spacing.", "r²SCAN+rVV10": 0.239, "r²SCAN": 0.237, "PBEsol": 0.247}, {"member": "La in place of Hf, with a charge of −1", "note": "At 1 of its places the flat wall was no minimum, and all or part of it moved with no barrier.", "r²SCAN+rVV10": 0.296, "r²SCAN": 0.271, "PBEsol": 0.265}, {"member": "Si in place of Hf, neutral", "note": "At 2 of its places the flat wall was no minimum, and all or part of it moved with no barrier. At its lowest place the wall is partway through a step. Holding it there costs more for a larger area, so the binding depends on the defects' spacing.", "r²SCAN+rVV10": 0.795, "r²SCAN": 0.795, "PBEsol": 0.704}, {"member": "Y in place of Hf, with a charge of −1", "note": "At its lowest place the wall is partway through a step. Holding it there costs more for a larger area, so the binding depends on the defects' spacing.", "r²SCAN+rVV10": 0.076, "r²SCAN": 0.032, "PBEsol": 0.103}, {"member": "Zr in place of Hf, neutral", "r²SCAN+rVV10": 0.035, "r²SCAN": 0.032, "PBEsol": 0.029}], "agreement": {"margin": 0.02, "all methods": {"on_each_member's_sign": {"agree": 5, "disagree": 0}, "on_each_pair's_order": {"agree": 8, "disagree": 1, "too_close_to_tell": 1}}, "r²SCAN against r²SCAN+rVV10": {"on_each_member's_sign": {"agree": 5, "disagree": 0}, "on_each_pair's_order": {"agree": 9, "disagree": 0, "too_close_to_tell": 1}, "mean_difference": -0.0148, "mean_absolute_difference_as_percent_of_the_mean_size": 5.1, "mean_absolute_difference_in_changes_between_members_as_percent_of_their_mean_size": 6.4}, "PBEsol against r²SCAN+rVV10": {"on_each_member's_sign": {"agree": 5, "disagree": 0}, "on_each_pair's_order": {"agree": 9, "disagree": 0, "too_close_to_tell": 1}, "mean_difference": -0.0186, "mean_absolute_difference_as_percent_of_the_mean_size": 11.3, "mean_absolute_difference_in_changes_between_members_as_percent_of_their_mean_size": 15.8}}}, {"quantity": "the highest climb to pass the defect, in the harder direction, less the clean wall's barrier, in eV"}, {"quantity": "the barrier of the step through the defect, as the mean of its two directions, less the clean wall's, in eV"}]}